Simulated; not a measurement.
{"material": "amorphous Si₈₂Mg₁₈ oxide", "family": "silicate, aluminate and oxynitride glasses", "design": {"Al": 0, "Mg": 18, "Sr": 0, "La": 0, "Y": 0, "Sc": 0, "Ta": 0, "Ti": 0, "nitrogen": 0}, "nominal_atomic_percent": {"Si": 29.08, "Mg": 6.38, "O": 64.54}, "method": "One small cell of this glass, which a learned potential quenched from the melt. r²SCAN in the DFT code relaxed the atoms without spin, in a cell whose volume the potential had set, and HSE06 was run on the result. A gap lies between a cell's highest filled and lowest empty levels at Γ, so tail and defect states count. The formation energy is from the elements' crystals and O₂ and N₂ molecules, with no correction. The quench is many orders of magnitude faster than any real melt's, and the glass has no hydrogen or pores, so a deposited film may be denser or lighter. This composition may crystallise or unmix when it is really melted.", "check_against_measurements": "None of these values has been checked against measurements.", "atoms_in_the_cell": {"Mg": 5, "O": 51, "Si": 23}, "shows_crystalline_order": false, "formation_energy_ev_per_atom": -2.912, "r2scan_gap_ev": 4.766, "hse06_gap_ev": 5.853, "relaxation": {"converged": true, "steps": 11, "energy_change_ev": -0.15, "largest_force_left_ev_per_angstrom": 0.052}, "structure_from_the_learned_potential": {"cubic_cell_side_angstrom": 10.512, "positions_angstrom": {"Mg": [[3.862, 3.303, 9.644], [7.521, 9.821, 6.718], [7.782, 6.041, 2.7], [9.334, 9.296, 9.048], [9.872, 1.18, 7.508]], "O": [[5.449, 8.734, 3.429], [3.18, 2.464, 1.156], [9.325, 6.214, 6.587], [1.626, 8.314, 6.744], [3.681, 8.206, 5.189], [4.164, 1.905, 8.469], [7.162, 5.581, 7.946], [8.072, 4.405, 10.056], [9.4, 5.675, 1.354], [8.53, 3.946, 5.512], [2.015, 2.382, 5.67], [5.207, 6.18, 4.402], [0.288, 4.64, 9.903], [1.792, 2.541, 9.695], [5.975, 0.292, 7.727], [9.202, 6.628, 9.278], [7.349, 1.924, 4.386], [8.282, 2.024, 1.46], [0.656, 4.618, 5.545], [3.372, 1.48, 3.528], [0.462, 1.779, 1.295], [4.194, 0.906, 5.941], [1.269, 5.744, 2.5], [1.533, 8.213, 1.504], [10.214, 2.946, 7.95], [4.167, 3.966, 3.19], [5.598, 2.053, 2.062], [9.636, 1.031, 3.453], [6.896, 10.317, 1.883], [7.707, 7.854, 2.5], [2.155, 0.07, 0.428], [9.547, 5.802, 3.935], [1.998, 10.297, 4.998], [10.145, 3.558, 2.776], [5.8, 3.804, 5.327], [8.314, 0.441, 8.559], [1.317, 7.865, 4.12], [8.08, 8.248, 7.703], [3.312, 4.707, 5.561], [7.229, 4.341, 3.213], [0.469, 10.217, 8.052], [1.781, 8.474, 9.442], [7.046, 2.816, 8.236], [3.469, 7.11, 2.777], [2.011, 4.168, 7.776], [6.412, 1.224, 10.269], [8.927, 0.532, 6.007], [7.618, 9.838, 4.342], [5.397, 4.4, 9.616], [3.289, 9.973, 7.906], [10.167, 9.504, 0.209]], "Si": [[4.627, 4.656, 4.603], [10.312, 5.135, 2.629], [1.796, 9.302, 8.039], [4.13, 2.492, 2.518], [4.49, 7.569, 3.943], [6.928, 1.27, 8.741], [9.71, 2.086, 2.224], [0.854, 3.567, 8.8], [1.861, 1.637, 0.551], [9.64, 5.114, 5.458], [2.13, 8.69, 5.261], [7.237, 3.538, 4.575], [9.369, 5.323, 10.247], [6.822, 1.298, 1.318], [6.834, 4.299, 8.96], [6.961, 9.139, 2.983], [1.202, 9.209, 0.296], [8.376, 6.664, 7.831], [1.869, 7.248, 2.714], [8.441, 0.751, 4.513], [2.004, 3.956, 6.144], [4.333, 0.665, 7.551], [2.881, 1.146, 5.033]]}}, "structure_relaxed_by_dft": {"cubic_cell_side_angstrom": 10.512, "positions_angstrom": {"Mg": [[3.758, 3.581, 9.061], [7.592, 9.852, 6.762], [7.745, 6.044, 2.674], [9.353, 9.345, 9.073], [9.926, 1.162, 7.469]], "O": [[5.467, 8.699, 3.489], [2.961, 2.507, 1.344], [9.422, 6.228, 6.572], [1.64, 8.29, 6.827], [3.682, 8.192, 5.239], [4.178, 1.944, 8.37], [7.254, 5.577, 7.864], [8.012, 4.426, 10.038], [9.37, 5.649, 1.349], [8.54, 3.956, 5.515], [2.089, 2.342, 5.751], [5.213, 6.161, 4.43], [0.254, 4.591, 9.915], [1.835, 2.551, 9.678], [6.0, 0.268, 7.75], [9.246, 6.604, 9.268], [7.38, 1.923, 4.367], [8.178, 2.096, 1.492], [0.683, 4.559, 5.558], [3.412, 1.416, 3.597], [0.287, 1.791, 1.088], [4.254, 0.805, 5.947], [1.251, 5.77, 2.498], [1.523, 8.274, 1.591], [10.26, 2.939, 7.9], [4.142, 3.938, 3.269], [5.491, 2.074, 2.002], [9.633, 1.016, 3.377], [6.847, 10.347, 1.909], [7.685, 7.863, 2.43], [2.099, 0.104, 0.459], [9.552, 5.772, 3.927], [1.991, 10.271, 5.089], [10.16, 3.539, 2.738], [5.827, 3.781, 5.359], [8.336, 0.461, 8.518], [1.32, 7.844, 4.194], [8.17, 8.255, 7.699], [3.35, 4.692, 5.637], [7.212, 4.354, 3.232], [0.51, 10.234, 8.113], [1.788, 8.48, 9.511], [7.064, 2.815, 8.217], [3.456, 7.107, 2.833], [2.063, 4.159, 7.825], [6.435, 1.22, 10.251], [8.987, 0.52, 5.956], [7.642, 9.818, 4.317], [5.358, 4.503, 9.402], [3.301, 9.981, 7.959], [10.134, 9.459, 0.254]], "Si": [[4.651, 4.637, 4.651], [10.305, 5.128, 2.613], [1.823, 9.299, 8.108], [4.042, 2.484, 2.56], [4.486, 7.55, 3.994], [6.952, 1.281, 8.732], [9.651, 2.09, 2.16], [0.845, 3.538, 8.818], [1.8, 1.676, 0.559], [9.67, 5.1, 5.455], [2.132, 8.66, 5.343], [7.254, 3.533, 4.577], [9.342, 5.302, 10.238], [6.748, 1.324, 1.317], [6.829, 4.325, 8.87], [6.947, 9.131, 2.971], [1.175, 9.228, 0.338], [8.454, 6.672, 7.809], [1.856, 7.27, 2.761], [8.467, 0.728, 4.474], [2.035, 3.92, 6.169], [4.362, 0.635, 7.561], [2.924, 1.087, 5.091]]}}, "run_times": ["a learned potential's quench at 7 K/ps in LAMMPS, 4 melts to a run, 4 runs (398 to 401 atoms): 4,065 to 4,146 s each on 4 vCPUs (AMD EPYC).", "a learned potential's quench of 6 small cells in LAMMPS (79 atoms): 232 s on 4 vCPUs (AMD EPYC).", "r²SCAN relaxation, 6 runs (79 atoms): 32 to 89 s each on 16 vCPUs (Intel Xeon).", "r²SCAN single point, 6 runs (79 atoms): 9 to 13 s each on 16 vCPUs (Intel Xeon).", "HSE06 single point, 6 runs (79 atoms): 25 to 46 s each on 16 vCPUs (Intel Xeon)."]}